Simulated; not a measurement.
{"formula": "InGeBr3", "space_group": "Cmcm", "property": "effective masses", "method": {"name": "r²SCAN+rVV10 without spin–orbit coupling or phonons, as the bare bands' conductivity masses, averaged over each edge's carriers at 300 K", "program": "The DFT code and BoltzTraP2 26.3.1", "known_error": "In our tests against HSE06 with spin–orbit coupling, r²SCAN's mean masses were 8% off for the electrons of 12 semiconductors and 13% off for the holes of nine, which were mostly too light."}, "notes": ["A carrier's mass is the harmonic mean over directions.", "The distance to the next band is the least at one k-point, among the states within 0.1 eV of the edge.", "Spin–orbit coupling on its heavy atoms can change the masses markedly.", "Coordinates of k are in the reciprocal axes of the conventional cell.", "The remaining notes are on the crystal's structure and ground state.", "The gap of a halide in r²SCAN+rVV10 is typically 25 to 35% too narrow, by our tests."], "structure": {"cell": {"a": 4.076, "b": 13.59, "c": 10.672}, "sites": [["In", "4c", 0, 0.2583, 0.25], ["Ge", "4a", 0, 0, 0], ["Br", "4c", 0, 0.9433, 0.25], ["Br", "8f", 0, 0.3627, 0.5472]], "relaxed_in": "r²SCAN+rVV10", "starting_structure": "a guess, made by putting other elements into a structure that a learned potential had relaxed, and scaling its cell"}, "values": {"electron_mass_mₑ": 0.38, "electron_masses_by_direction_mₑ": {"along a": 0.23, "along b": 0.5, "along c": 0.66}, "electron_density_of_states_mass_mₑ": 0.5, "effective_density_of_conduction_states_at_300_K_per_cm3": 9e+18, "conduction_bottom_at": "zone-boundary point k = (0, 1, 0)", "distance_to_the_next_conduction_band_eV": 0.32, "hole_mass_mₑ": 0.65, "hole_masses_by_direction_mₑ": {"along c": 0.47, "along a": 0.62, "along b": 1.1}, "hole_density_of_states_mass_mₑ": 1.4, "effective_density_of_valence_states_at_300_K_per_cm3": 4e+19, "valence_top_at": "near k = (0.24, 0, 0)", "distance_to_the_next_valence_band_eV": 0.1}, "ground_state": {"method": "r²SCAN+rVV10", "program": "dft", "energy_above_hull_meV_per_atom": 176, "magnetic_order": "none"}, "run_times": {"this_property": ["r²SCAN+rVV10 single point with band energies, 2 runs (10 atoms, 48 k-points): 9 s (bands at 1 k-point) and 19 s (bands at 42 k-points) on 4 vCPUs (Intel Xeon).", "r²SCAN+rVV10 single point with band energies, 5 runs (10 atoms, 48 k-points): from 6 s (bands at 226 k-points) to 17 s (bands at 320 k-points) on 16 vCPUs, summing to 52 s.", "BoltzTraP2, band interpolation and Boltzmann transport (10 atoms, 5 bands, 731 irreducible k-points): 18 s on 4 vCPUs (Intel Xeon).", "Together these used 17 vCPU-minutes."]}}